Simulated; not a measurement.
{"subject": "Segregation of Ar to the Σ7 (21-30)[0001] symmetric tilt boundary of Ru (hcp)", "series": ["Guests at the Σ7 (21-30)[0001] symmetric tilt boundary of Ru (hcp), in which the guest changes", "Ar at the grain boundaries of Ru (hcp), in which the boundary changes", "Ar at the Σ7 (21-30)[0001] symmetric tilt boundary of hcp metals, in which the host changes"], "method": "Plane-wave PAW r²SCAN, at a cutoff of 450 eV, with no spin–orbit coupling, zero-point energy or entropy. The periodic cell has 108 sites and one guest for every 0.61 nm² of the boundary, 8.3 Å from its images. Its size is fixed, and its second boundary, whose atoms are held, is 12.2 Å away. The learned potential PET-MAD proposed forms at the boundary from 80 starts. r²SCAN relaxed 8 of those forms, mostly the likeliest to be lowest. The perfect crystal, in a cell of 96 sites, was searched likewise. The starts had the guest both on sites and in holes, and an atom that it replaces goes to the perfect crystal. A guest beside a vacancy wasn't tried, and a large one may lie lower there. Relaxations ran to 0.015 eV/Å, looser than the program's default, on 6 k-points with a Gaussian smearing of 0.25 eV. Each energy is a single point on 39 k-points, at a smearing of 0.15 eV, with a search for lower electronic states, extrapolated to no smearing. In those the program solves a few k-points and interpolates to the rest, which isn't its default, and the search's trials take a coarser mesh. The other cells' meshes are about as dense. The other methods are such single points on r²SCAN's lowest structures, scaled to their own volume of Ru: PBEsol (360 eV, lengths × 0.9954) and RPBE (360 eV, lengths × 1.0116). Neighbours are an element's atoms up to 1.25 times as far as its nearest. A segregation energy is a form's energy less that of the guest's lowest form in the perfect crystal, so a negative one means that the boundary binds it. Whether the guest would dissolve or precipitate isn't tested.", "known_errors": "In our tests on 14 cases in metals, twice the area moved the lowest segregation energy by 0.04 eV on average (6% of the mean size, and at most 0.20 eV), and the change in the work of separation by 0.05 eV on average (5% of the mean size, and at most 0.39 eV). Harder searches on other potentials found a form over 0.05 eV lower, in the bulk or at the boundary, in none of 40 random cases, and on the faces in 1 of 40.", "lab_check": "This sort missed its lab check, of segregation energies in metals. Differences between guests' enthalpies in one metal were off by 0.43 eV, or 139% of their measured size. The median of three of our higher-energy boundaries stood for a polycrystal. Ours is the lowest site's energy at 0 K, while a measurement is made hot, and averages over many sites.", "clean_boundary": {"method": "r²SCAN", "crystal": "hcp", "sigma": 7, "disorientation_deg": 21.79, "energy_J_m2": 1.841, "excess_volume_A": 0.29, "work_of_separation_J_m2": 5.22, "roomiest_hole_radius_A": 2.02, "roomiest_hole_radius_in_the_bulk_A": 1.89, "repeat_in_coincidence_cells": 1, "found_by": "A search of 1,330 trials on interatomic potentials, ranked by the learned PET-MAD, varied the grains' slide, the boundary's number of atoms and its repeat, at the crystal's composition. r²SCAN relaxed the lowest candidates, and this is the lowest of those that ended soundly, or the simplest that ties with it."}, "in_the_perfect_crystal": [{"form": "in place of Ru", "r²SCAN": {"site_without_the_guest": {"neighbours": "12 Ru at a mean 2.67 Å", "Voronoi_volume_A3": 13.5}, "guest_to_neighbours_A": {"Ru": [2.72, 2.72, 2.72, 2.73, 2.73, 2.73, 2.79, 2.79, 2.8, 2.8, 2.8, 2.8]}, "guest_Voronoi_volume_A3": 14.9, "largest_move_of_the_host_A": 0.1, "guest_Bader_charge_e": -0.15}}], "at_the_boundary": [{"form": "in place of Ru, 1.0 Å from the plane (the roomiest site)", "such_places_per_nm2": 3.28, "r²SCAN": {"site_without_the_guest": {"neighbours": "13 Ru at a mean 2.87 Å", "Voronoi_volume_A3": 16.5}, "guest_off_that_site_A": 0.46, "guest_to_neighbours_A": {"Ru": [2.71, 2.73, 2.83, 2.91, 2.91, 2.91, 2.91, 3.09, 3.09, 3.12, 3.12, 3.33]}, "guest_Voronoi_volume_A3": 18.2, "largest_move_of_the_host_A": 0.25, "guest_Bader_charge_e": -0.12, "segregation_energy_eV": -3.22}}, {"form": "in place of Ru, 1.1 Å from the plane", "such_places_per_nm2": 3.28, "r²SCAN": {"site_without_the_guest": {"neighbours": "9 Ru at a mean 2.69 Å", "Voronoi_volume_A3": 15.2}, "guest_off_that_site_A": 0.44, "guest_to_neighbours_A": {"Ru": [2.44, 2.73, 2.76, 2.77, 2.98, 2.98]}, "guest_Voronoi_volume_A3": 17.6, "largest_move_of_the_host_A": 0.21, "guest_Bader_charge_e": -0.14, "segregation_energy_eV": -2.52}}, {"form": "in place of Ru, 1.8 Å from the plane", "such_places_per_nm2": 3.28, "r²SCAN": {"site_without_the_guest": {"neighbours": "11 Ru at a mean 2.68 Å", "Voronoi_volume_A3": 14.2}, "guest_off_that_site_A": 0.6, "guest_to_neighbours_A": {"Ru": [2.43, 2.68, 2.78, 2.79, 2.99, 2.99]}, "guest_Voronoi_volume_A3": 17.8, "largest_move_of_the_host_A": 0.99, "guest_Bader_charge_e": -0.14, "segregation_energy_eV": -2.45}}, {"form": "in place of Ru, 2.1 Å from the plane", "such_places_per_nm2": 3.28, "r²SCAN": {"site_without_the_guest": {"neighbours": "11 Ru at a mean 2.69 Å", "Voronoi_volume_A3": 14.5}, "guest_off_that_site_A": 0.6, "guest_to_neighbours_A": {"Ru": [2.57, 2.8, 2.87, 2.87, 2.88, 2.96, 2.96, 2.99, 2.99, 3.21, 3.21]}, "guest_Voronoi_volume_A3": 18.0, "largest_move_of_the_host_A": 0.73, "guest_Bader_charge_e": -0.12, "segregation_energy_eV": -2.42}}, {"form": "in place of Ru, 0.6 Å from the plane", "such_places_per_nm2": 3.28, "r²SCAN": {"site_without_the_guest": {"neighbours": "9 Ru at a mean 2.61 Å", "Voronoi_volume_A3": 14.0}, "guest_off_that_site_A": 0.39, "guest_to_neighbours_A": {"Ru": [2.3, 2.31, 2.62, 2.83, 2.84]}, "guest_Voronoi_volume_A3": 15.7, "largest_move_of_the_host_A": 0.28, "guest_Bader_charge_e": -0.16, "segregation_energy_eV": -1.98}}, {"form": "in place of Ru, 1.8 Å from the plane (the tightest site)", "such_places_per_nm2": 3.28, "r²SCAN": {"site_without_the_guest": {"neighbours": "11 Ru at a mean 2.64 Å", "Voronoi_volume_A3": 13.3}, "guest_off_that_site_A": 0.48, "guest_to_neighbours_A": {"Ru": [2.3, 2.31, 2.64, 2.83, 2.84]}, "guest_Voronoi_volume_A3": 15.8, "largest_move_of_the_host_A": 0.86, "guest_Bader_charge_e": -0.16, "segregation_energy_eV": -1.96}}], "lowest_form": {"segregation_energy_eV": {"r²SCAN": -3.22, "PBEsol": -3.0, "RPBE": -3.0}, "agreement": "The methods agree on the sign. In r²SCAN, PBEsol and RPBE the boundary binds the guest. They span 0.22 eV, or 7% of the largest."}, "cohesion": {"method": "The cell is parted at the weakest cut that was found for the clean boundary (others may be as weak) by 13 Å of vacuum, with a dipole correction, and relaxed. The change in the work of separation is the guest's energy on the faces less that in its lowest form at the boundary (Rice and Wang's measure), so a positive one strengthens it and a negative one embrittles it. This is ideal brittle parting, with no plasticity, and it matters only as far as the guest gathers there. r²SCAN relaxed 4 of the potential's forms on the faces. Some places that would also draw an added Ru atom out of the perfect crystal aren't counted for an added guest.", "lab_check": "This sort passed its lab check, of the sign of a guest's effect on cohesion in metals. Most of those measurements are loose, and the size of the change is unchecked.", "doubts": ["Some of these results are doubtful; see the notes after them."], "with_the_guest_in_its_lowest_form_on_or_just_under_either_face": {"form": "2.2 Å beyond the outermost plane of a face, with one Ru site left empty 2.4 Å away", "r²SCAN": {"site_without_the_guest": {"neighbours": "5 Ru at a mean 2.57 Å"}, "guest_off_that_site_A": 2.43, "guest_to_neighbours_A": {"Ru": [3.26]}, "largest_move_of_the_host_A": 0.16, "guest_Bader_charge_e": -0.02, "change_in_work_function_eV": -0.05, "segregation_energy_eV": -9.29}, "change_in_work_of_separation_eV_per_guest": {"r²SCAN": -6.07, "PBEsol": -5.95, "RPBE": -6.1}, "at_this_coverage": {"r²SCAN": {"J_m2": -1.59, "percent_of_the_clean_work": -30.5}}, "agreement": "The methods agree on the sign. In r²SCAN, PBEsol and RPBE it lowers the work of separation of the boundary. They span 0.15 eV, or 2% of the largest."}, "with_the_guest_left_where_that_cut_finds_it": {"form": "2.6 Å beyond the outermost plane of a face, with one Ru site left empty 3.6 Å away", "r²SCAN": {"site_without_the_guest": {"neighbours": "8 Ru at a mean 2.63 Å"}, "guest_off_that_site_A": 3.56, "guest_to_neighbours_A": {"Ru": [3.04]}, "largest_move_of_the_host_A": 0.09, "guest_Bader_charge_e": -0.01, "change_in_work_function_eV": -0.31, "segregation_energy_eV": -8.03}, "change_in_work_of_separation_eV_per_guest": {"r²SCAN": -4.81, "PBEsol": -4.68, "RPBE": -5.02}, "at_this_coverage": {"r²SCAN": {"J_m2": -1.26, "percent_of_the_clean_work": -24.2}}, "agreement": "The methods agree on the sign. In r²SCAN, PBEsol and RPBE it lowers the work of this parting, which isn't the easiest. They span 0.34 eV, or 7% of the largest."}, "notes_on_the_results": {"doubts": ["In r²SCAN, PBEsol and RPBE, on the faces, the cell without the guest is magnetic, which may be an artefact."]}}, "structure": {"about": "The lowest form at the boundary, relaxed in r²SCAN, in Å, from the guest outwards. The boundary is normal to z.", "cell": [[4.262, 7.154, 0.0], [-4.262, 7.154, 0.0], [0.0, 0.0, 24.483]], "atoms": "Ar 0.00 0.00 0.00; Ru 0.00 2.16 -1.64; Ru 0.00 2.24 1.56; Ru 0.00 -2.83 -0.05; Ru 2.19 0.66 1.79; Ru -2.19 0.66 1.79; Ru 2.21 0.53 -1.82; Ru -2.22 0.53 -1.82; Ru -2.18 -1.86 1.16; Ru 2.18 -1.86 1.16; Ru 2.19 -1.83 -1.25; Ru -2.20 -1.83 -1.26; Ru 0.00 0.13 3.32; Ru 0.00 0.05 -3.39; Ru 2.10 2.68 -0.05; Ru -2.10 2.68 -0.05; Ru 0.00 -2.39 2.52; Ru 0.00 -2.47 -2.59; Ru 0.00 4.28 -0.07; Ru 2.14 -1.37 3.67; Ru -2.14 -1.37 3.67; Ru 2.12 -1.47 -3.78; Ru -2.12 -1.47 -3.78; Ru 2.16 3.13 -2.77; Ru -2.16 3.13 -2.77; Ru 2.15 3.22 2.71; Ru -2.15 3.22 2.71; Ru 0.00 2.70 4.17; Ru 0.00 2.62 -4.24; Ru 2.14 1.17 4.44; Ru -2.14 1.17 4.44; Ru 2.13 1.09 -4.51; Ru -2.14 1.09 -4.51; Ru 0.00 -4.94 1.43; Ru 0.00 -5.07 -1.45; Ru 0.00 4.64 -2.64; Ru 0.00 4.72 2.53; Ru 0.00 -1.88 5.13; Ru 0.00 -1.98 -5.22; Ru 0.00 0.66 5.91; Ru 0.00 0.57 -5.99; Ru 0.00 -4.44 4.17; Ru 0.00 -4.53 -4.24; Ru 2.13 -0.87 6.31; Ru -2.14 -0.87 6.31; Ru 2.13 -3.42 5.38; Ru -2.13 -3.42 5.38; Ru 2.13 -0.96 -6.38; Ru -2.13 -0.96 -6.38; Ru 2.13 -3.51 -5.46; Ru -2.13 -3.51 -5.46; Ru 0.00 6.86 0.39; Ru 0.00 5.17 -5.23; Ru 0.00 5.28 5.14; Ru 0.00 3.21 6.84; Ru 2.13 1.68 7.06; Ru -2.13 1.68 7.06; Ru 0.00 3.11 -6.92; Ru 2.13 1.58 -7.16; Ru -2.13 1.58 -7.16; Ru 0.00 -7.00 3.23; Ru 0.00 -7.10 -3.37; Ru 0.00 -3.94 6.84; Ru 0.00 -1.40 7.78; Ru 0.00 -1.47 -7.86; Ru 0.00 -4.04 -6.91; Ru 0.00 1.16 8.49; Ru 0.00 1.05 -8.60; Ru 0.00 -6.50 5.91; Ru 2.13 -2.92 8.06; Ru -2.13 -2.92 8.06; Ru 0.00 -6.59 -5.98; Ru 2.13 -3.01 -8.12; Ru -2.13 -3.01 -8.12; Ru 2.13 -0.35 8.94; Ru -2.13 -0.35 8.94; Ru 2.13 -0.46 -9.06; Ru -2.13 -0.46 -9.06; Ru 0.00 5.76 7.78; Ru 0.00 5.68 -7.86; Ru 2.13 2.17 9.64; Ru -2.13 2.17 9.64; Ru 0.00 -3.41 9.54; Ru 2.13 2.08 -9.76; Ru -2.13 2.08 -9.76; Ru 0.00 -3.52 -9.59; Ru 0.00 3.74 9.53; Ru 0.00 3.63 -9.59; Ru 0.00 -5.99 8.49; Ru 0.00 -6.10 -8.60; Ru 0.00 -0.86 10.55; Ru 0.00 -1.01 -10.55; Ru 0.00 1.50 11.00; Ru 0.00 1.53 -11.10; Ru 2.13 -2.32 10.80; Ru -2.13 -2.32 10.80; Ru 2.13 -2.49 -10.82; Ru -2.13 -2.49 -10.82; Ru 2.13 -0.03 -11.88; Ru -2.13 -0.03 -11.88; Ru 0.00 6.15 -10.55; Ru 0.00 6.29 10.55; Ru 0.00 -5.65 11.00; Ru 0.00 -5.63 -11.10; Ru 0.00 -3.00 12.20; Ru 2.13 2.56 12.17; Ru -2.13 2.56 12.17; Ru 0.00 4.15 12.20"}, "run_times": ["relaxations with the learned potential PET-MAD, which propose the guest's sites, 3 runs (96 to 108 atoms): 71 to 323 s each on 16 vCPUs (AMD EPYC).", "r²SCAN relaxation, 18 runs (96 to 109 atoms): 79 to 3,905 s each on 8 vCPUs (AMD EPYC, Intel Xeon).", "r²SCAN single point, with a search for lower electronic states, in the DFT code, 2 runs (96 atoms): 659 to 902 s each on 8 vCPUs (AMD EPYC).", "PBEsol stresses of the perfect crystal, for its lattice, in the DFT code (2 atoms): 13 s on 16 vCPUs (AMD EPYC).", "PBEsol single point, with a search for lower electronic states, in the DFT code, 4 runs (96 to 108 atoms): 280 to 631 s each on 8 vCPUs (AMD EPYC, AMD EPYC 9755).", "RPBE stresses of the perfect crystal, for its lattice, in the DFT code (2 atoms): 13 s on 16 vCPUs (AMD EPYC).", "RPBE single point, with a search for lower electronic states, in the DFT code, 4 runs (96 to 108 atoms): 255 to 2,113 s each on 8 vCPUs (AMD EPYC, AMD EPYC 9755, Intel Xeon).", "r²SCAN single point, with a search for lower electronic states, in the DFT code, 2 runs (108 atoms): 38 to 113 s each on one H200.", "r²SCAN single point, with a search for lower electronic states, in the DFT code, 6 runs (108 atoms): 465 to 1,592 s each on 16 vCPUs (AMD EPYC, Intel Xeon).", "r²SCAN relaxation, in which at least one calculation stopped for want of memory: 272 s on 8 vCPUs (AMD EPYC).", "r²SCAN relaxation, 5 runs (108 to 109 atoms): 410 to 2,067 s each on 16 vCPUs (AMD EPYC, Intel Xeon).", "r²SCAN relaxation (108 atoms): 60 s on one H100.", "r²SCAN single point, with a search for lower electronic states, in the DFT code, 2 runs (108 atoms): 127 to 129 s each on one H100.", "PBEsol single point, with a search for lower electronic states, in the DFT code, 2 runs (108 atoms): 53 to 56 s each on one H100.", "PBEsol single point, with a search for lower electronic states, in the DFT code (108 atoms): 59 s on one H200.", "RPBE single point, with a search for lower electronic states, in the DFT code, 2 runs (108 atoms): 48 to 49 s each on one H100.", "RPBE single point, with a search for lower electronic states, in the DFT code (108 atoms): 53 s on one H200."]}